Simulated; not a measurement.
{"reaction": "RhCl3 + SiHCl → Rh(SiHCl2)Cl2", "what": "Insertion in the gas: SiHCl inserts into the Rh–Cl bond.", "about": "One reaction of two uncharged molecules in the gas. The first is a precursor for atomic layer or chemical vapour deposition, a fragment of one or the product of its earlier exchanges, and the other a co-reactant, etchant, by-product or radical that it may meet. Such reactions run where doses overlap, and are only analogues of those on a surface. The reaction was listed by rule, so the same pair may react faster in another way, and its molecules may never have been made. Each is taken as a monomer, though some, such as BH3 and many of Al's, dimerise. Formulas show which atoms are joined, and no multiple bonds.", "method": {"program": "PySCF 2.15.1, in Gaussian basis sets with density fitting. Elements beyond Kr have scalar-relativistic core potentials, and lighter ones no relativity.", "search": "The learned potential OrbMol-v2 searched each molecule's shapes, conformers and spins. It sought the path from random guesses with the bonds half made, and by drawing the free molecules together, and followed each saddle down on both sides. Isomers of one complex are taken to interconvert freely.", "structures": "The lowest few forms of each molecule and the lowest path's saddles were relaxed in ωB97X-D3(BJ), in def2-TZVP with def2-SVP on C and H. So were that path's intermediates, and the reactants' complex and the deepest one where the potential binds them by over 34 kJ/mol, in one whole spin. That functional also gave the harmonic vibrations (by finite differences), the dipoles, the Mayer bond orders and the Hirshfeld charges, whose free atoms are spherical, spin-restricted Hartree–Fock ones.", "energies": "Single points on those structures in def2-TZVPD, with no counterpoise correction. ωB97M-V is the main method, and each molecule has the spin that is lowest in it. Open shells are unrestricted, and so is a singlet saddle, pair's complex or molecule with a partly filled d shell, where ωB97X-D3(BJ) finds that lower. Those states were tested for stability only in that functional, from which the others start. The d⁰ molecules of Cr, Ru and Os were tested too, unless a doubt says otherwise, but are taken as open shells only where all four functionals prefer that by 8 kJ/mol or more, since exact exchange favours it. Other singlet molecules are restricted and untested. r²SCAN has no exact exchange, and usually puts barriers too low. Spin–orbit coupling is left out, but for the levels of free O, OH and halogen atoms, which are from separate first-order PBE0 runs in our DFT code.", "CCSD(T)": "On restricted Hartree–Fock orbitals with a frozen core, in def2-TZVPP, plus MP2's change on going to def2-QZVPP. It isn't extrapolated to a complete basis. Transition metals' outer s and p shells, and the d shells of Ga to Br and In to I, are correlated in these valence bases with no counterpoise correction, which overbinds their saddles and complexes (by up to 26 kJ/mol, or 39%, in a few tests in MP2).", "thermal_terms": "Ideal gases at 1 bar, of rigid rotors with unscaled harmonic vibrations, each in one conformer. The entropy of modes under about 100 cm⁻¹ is damped by Grimme's formula. All the methods share these terms.", "rates": "Transition-state theory from the free reactants over each saddle, with Eckart's tunnelling. That is in series with their meeting, as hard spheres 5 Å across, and with the products' parting, by detailed balance with such a meeting (or for a single product, with its falling apart at kT/h). They're forward rates, in the limit of high pressure, with any complex in a steady state. An error of 10 kJ/mol changes one eightfold at 300 °C. The shared entropies' error can be tenfold too, and isn't in the spread."}, "known_errors": ["Against measurements on small molecules, ωB97M-V missed three of our five marks. Its reaction enthalpies are off by 7 kJ/mol on average (8%) in 27 cases with no transition metal, which passed, and by 20 (24%) in 14 with one, which missed. Its 16 rates of abstraction are off threefold on average, which passed. Its 12 other rates are off twentyfold, and their changes between like cases by 106%, which missed. The worst are its only two of transition metals: Ti(NMe2)4 with NH3 is ten million times too slow, for no known reason, and Fe(CO)4 with H2, which changes spin, 20,000 times too fast. Its 20 activation energies are off by 7 kJ/mol (42%), which missed. In that order CCSD(T), which lacks that Ti case, is off by 6%, 16%, elevenfold, eightfold and 21%. Four more cases have no calculated rate. Nearly all the rates are of silanes and germanes, and none is of Mo, W, Ru, Rh or Ir, nor of an exchange between centres, a silylation, an addition to an oxo or a transfer of O.", "In 47 random cases with a rate, most of them small, a separate search from other random starts gave one over ten times higher in 1 (2%), by 300,000 times, and over ten times lower in 2.", "DFT refines only the potential's lowest saddle for a stage, unless that fails. "], "molecules": {"RhCl3": {"spin": "singlet", "other_spins_over_it_kJ_mol": {"triplet": {"ωB97M-V": 8.6, "PW6B95-D3(BJ)": -3.1, "PBE0-D3(BJ)": -10.5, "r²SCAN-D4": -22.6}, "quintet": {"ωB97M-V": 30.4, "PW6B95-D3(BJ)": 22.2, "PBE0-D3(BJ)": 11.1, "r²SCAN-D4": -10.9}}, "reacting_bonds": ["Rh–Cl 2.16 Å, order 1.09"], "charges_e": ["Rh +0.47"], "dipole_D": 2.44, "symmetry_number": 3}, "SiHCl": {"spin": "singlet", "dipole_D": 1.05, "symmetry_number": 1}, "Rh(SiHCl2)Cl2": {"spin": "singlet", "other_spins_over_it_kJ_mol": {"triplet": {"ωB97M-V": 0.5, "PW6B95-D3(BJ)": -2.2, "PBE0-D3(BJ)": -8.8, "r²SCAN-D4": -14.9}}, "reacting_bonds": ["Rh–Si 2.22 Å, order 1.04", "Si–Cl 2.04 Å, order 1.16"], "charges_e": ["Rh +0.35", "Si +0.23"], "dipole_D": 2.33, "symmetry_number": 1}}, "the_parted_bond_in_the_product": "Rh–Cl 3.37 Å, order 0.07", "reaction_enthalpy_at_298_K_kJ_mol": {"ωB97M-V": -372.4, "PW6B95-D3(BJ)": -371.5, "PBE0-D3(BJ)": -382.0, "r²SCAN-D4": -378.5, "CCSD(T)": -372.3, "range": "10.5 kJ/mol, 3% of their mean size", "signs": "agree"}, "of_which_zero_point_kJ_mol": 12.0, "reaction_entropy_at_298_K_J_mol_K": -169.9, "ωB97M-V_reaction_free_energy_at_1_bar_kJ_mol": {"100 °C": -308.4, "200 °C": -290.6, "300 °C": -272.9, "400 °C": -255.3}, "paths": [{"whole_spin": "singlet", "tries": 64, "path": "The lowest found. A lower one may exist.", "stages": [{"no_barrier": "On the potential the free reactants can fall together into an intermediate with both the old and the new bonds with no barrier. ωB97X-D3(BJ) single points at 24 places on that approach, from +1 to -421 kJ/mol over those molecules in their lowest spins, show none over 4 kJ/mol, though one between two of them wouldn't show, and that functional and basis tend to bind more than ωB97M-V does."}, {"saddle_between": "an intermediate with both the old and the new bonds and the product, by descents in DFT", "imaginary_mode_cm-1": "45i", "enthalpy_over_the_free_reactants_at_298_K_kJ_mol": {"ωB97M-V": -372.1, "PW6B95-D3(BJ)": -372.1, "PBE0-D3(BJ)": -381.7, "r²SCAN-D4": -379.8, "CCSD(T)": -372.0, "range": "9.7 kJ/mol, 3% of their mean size", "signs": "agree"}, "of_which_zero_point_kJ_mol": 11.6, "entropy_at_298_K_J_mol_K": -180.8, "parting": ["Rh–Cl 2.95 Å, order 0.19"], "forming": ["Rh–Si 2.20 Å, order 1.08", "Si–Cl 2.07 Å, order 1.07"], "charge_on_the_first_reactants_atoms_e": -0.14, "structure_Å": "Rh 0.00 0.00 0.00; Cl 1.18 1.63 -0.84; Cl -2.77 -0.86 0.54; Cl 0.13 0.51 2.13; Si -1.97 0.96 0.00; H -2.37 2.04 0.91; Cl -2.57 1.43 -1.89"}], "lowest_complexes_found": [{"what": "an intermediate with both the old and the new bonds", "enthalpy_over_the_free_reactants_at_298_K_kJ_mol": {"ωB97M-V": -372.0, "PW6B95-D3(BJ)": -374.0, "PBE0-D3(BJ)": -381.5, "r²SCAN-D4": -380.4, "range": "9.5 kJ/mol, 3% of their mean size", "signs": "agree"}, "entropy_at_298_K_J_mol_K": -170.0, "parting": ["Rh–Cl 2.55 Å, order 0.39"], "forming": ["Rh–Si 2.17 Å, order 1.11", "Si–Cl 2.11 Å, order 0.94"], "charge_on_the_first_reactants_atoms_e": -0.19}, {"what": "the reactants' complex", "enthalpy_over_the_free_reactants_at_298_K_kJ_mol": {"ωB97M-V": -113.4, "PW6B95-D3(BJ)": -116.2, "PBE0-D3(BJ)": -119.8, "r²SCAN-D4": -119.3, "range": "6.4 kJ/mol, 5% of their mean size", "signs": "agree"}, "entropy_at_298_K_J_mol_K": -168.5, "parting": ["Rh–Cl 2.22 Å, order 0.83"], "forming": ["Rh–Si 3.33 Å, order 0.04", "Si–Cl 2.35 Å, order 0.60"], "other_bonds_between_the_two": ["Rh–Cl 2.39 Å, order 0.56"], "charge_on_the_first_reactants_atoms_e": 0.06}]}], "rates": {"°C": [100, 200, 300, 400], "log10_rate_constant_cm3_per_molecule_and_s": {"ωB97M-V": [-9.5, -9.5, -9.4, -9.4], "PW6B95-D3(BJ)": [-9.5, -9.5, -9.4, -9.4], "PBE0-D3(BJ)": [-9.5, -9.5, -9.4, -9.4], "r²SCAN-D4": [-9.5, -9.5, -9.4, -9.4], "CCSD(T)": [-9.5, -9.5, -9.4, -9.4], "range": [0.0, 0.0, 0.0, 0.0]}, "ωB97M-V_log10_chance_per_collision": [0.0, 0.0, 0.0, 0.0], "ωB97M-V_limited_at_300_°C_by": "the reactants' meeting, so this is only a ceiling, and the need to line up can make the real rate far lower", "ωB97M-V_tunnelling_factor_at_the_highest_saddle": [1.0, 1.0, 1.0, 1.0]}, "doubts": ["A single product has to lose its energy in collisions, so at a reactor's low pressure the rate can be far lower, or the product may fall apart in another way.", "Some of these results are doubtful; see the notes after them."], "notes_on_the_results": {"doubts": ["RhCl3 is lower as a triplet in PW6B95-D3(BJ) (3 kJ/mol) and PBE0-D3(BJ) (10 kJ/mol) and r²SCAN-D4 (23 kJ/mol), but every method's values are for the singlet.", "RhCl3 is lower as a quintet in r²SCAN-D4 (11 kJ/mol), but every method's values are for the singlet.", "Rh(SiHCl2)Cl2 is lower as a triplet in PW6B95-D3(BJ) (2 kJ/mol) and PBE0-D3(BJ) (9 kJ/mol) and r²SCAN-D4 (15 kJ/mol), but every method's values are for the singlet.", "Its highest saddle lies below the free reactants in electronic energy, where transition-state theory overstates the rate."]}, "run_times": ["search over shapes, conformers and spins, with the learned potential OrbMol-v2, 3 runs (3 to 7 atoms): 14 to 40 s each on 4 vCPUs (AMD EPYC).", "ωB97X-D3(BJ) relaxations and vibrations, and single points in four functionals, in PySCF, 2 runs (4 to 7 atoms): 2,170 to 4,949 s each on 16 vCPUs (AMD EPYC).", "ωB97X-D3(BJ) relaxations and vibrations, and single points in four functionals, in PySCF (3 atoms): 33 s on 4 vCPUs (AMD EPYC).", "search for a reaction's path, with the learned potential OrbMol-v2 (7 atoms): 106 s on 16 vCPUs (AMD EPYC).", "ωB97X-D3(BJ) single points along a path, in PySCF (7 atoms): 518 s on 8 vCPUs (Intel Xeon).", "ωB97X-D3(BJ) saddle search and vibrations, and single points in four functionals, in PySCF (7 atoms): 1,163 s on 8 vCPUs (AMD EPYC).", "ωB97X-D3(BJ) relaxation of a complex, its vibrations, and single points in four functionals, in PySCF, 2 runs (7 atoms): 456 to 681 s each on 8 vCPUs (AMD EPYC).", "CCSD(T) in a triple-zeta basis, and MP2 in that and a quadruple-zeta one, in PySCF, 2 runs (7 atoms): 1,426 to 2,382 s each on 16 vCPUs (AMD EPYC).", "CCSD(T) in a triple-zeta basis, and MP2 in that and a quadruple-zeta one, in PySCF (4 atoms): 411 s on 8 vCPUs (AMD EPYC).", "CCSD(T) in a triple-zeta basis, and MP2 in that and a quadruple-zeta one, in PySCF (3 atoms): 40 s on 4 vCPUs (AMD EPYC)."]}